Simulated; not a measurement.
{"formula": "Pa2ScB6C3", "space_group": "P6/mmm", "property": "magnetic ground state among collinear orders", "method": {"name": "r²SCAN", "program": "dft", "known_error": "On compounds of Ce, Yb and the actinides in our tests, it told rightly whether a magnet has a net moment or is an antiferromagnet in 29 of 41, and gave moments to 30 of 43 that have no magnetic order. Its competing phases and elements may have used any of our builds. Put on one zero, their energies agreed within 0.13 meV per atom in nine of ten, but about one magnetic run in fifty ended in another state."}, "notes": ["The moments are spins alone, and a site's is that within a sphere whose radius is about 0.4 of its atom's shortest bond.", "The values with spin–orbit coupling rest on a further run, with no atom moved and the spins started along c. All the others leave it out.", "The polarisation is averaged over about 0.1 eV.", "Few compounds of Pa have been made, so a missing competing phase is likelier than usual.", "DFT can miss strong correlation in the 5f bands of protactinium, so the real states at the Fermi level may be quite different."], "caution": "Some of these results are doubtful; see the notes after them.", "structure": {"cell": {"a": 6.53, "c": 3.461}, "sites": [["Pa", "2c", "1/3", "2/3", 0], ["Sc", "1a", 0, 0, 0], ["B", "6k", 0.2704, 0, 0.5], ["C", "3g", 0.5, 0, 0.5]], "relaxed_in": "r²SCAN", "starting_structure": "a guess, made by putting other elements into another crystal's structure, and relaxing or resizing it with learned potentials"}, "values": {"magnetic_order": "ferromagnetic", "kind_of_order_is_decided_in_this_method": false, "net_moment_μB_per_formula_unit": 0.32, "magnetisation_T": 0.029, "site_moments_μB": {"Pa": 0.09}, "spin_polarisation_at_fermi_level_percent": 14, "with_spin_orbit": {"net_spin_moment_μB_per_formula_unit": 0.0}, "without_it_on_the_same_k_points": {"net_spin_moment_μB_per_formula_unit": 0.12}, "list_of_orders": [{"order": "parallel spins", "energy_meV_per_magnetic_atom": -1.6}, {"order": "no moments", "energy_meV_per_magnetic_atom": 0}]}, "ground_state": {"method": "r²SCAN", "program": "dft", "energy_above_hull_meV_per_atom": 0}, "notes_on_the_results": {"notes": ["By their coarse meshes of k-points, the list's energies can be several meV off.", "The magnetic order is undecided, since the lowest states are too close to rank with confidence. One of them has no moments, and the values are for another. DFT often gives a metal weak moments that the real one lacks, so this one's may not be real.", "This is the lowest state found from seven collinear starts. The list's distances and energies, per Pa, are from rougher runs with fewer k-points, on the structure relaxed from parallel spins. With the full k-points, and relaxed only where that promised a gain, the best other state lies 0.8 meV per Pa higher.", "The moments vanish in a run with spin–orbit coupling, so the magnetic order that is given may exist only without it."]}}